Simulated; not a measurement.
{"series": "O replaced by 2 Cl, on bare bixbyite In₂O₃(111)", "what_changes": "the coverage", "about": "These values are gathered from the members' own records, and the series may have further members that aren't given here. A pair of members is compared in the methods that have both. The methods disagree on it if two put it in opposite orders, each by more than any stated margin, and it's otherwise too close to tell if one is within that margin. Signs are counted likewise. A percentage is null where the mean size is within the margin. Agreement between methods doesn't show that they're right.", "quantities": [{"quantity": "the mean energy of O(surface) + 2 HCl(g) → 2 Cl(surface) + H₂O(g), in eV", "methods_and_checks": ["r²SCAN+rVV10, on the lowest structures that a search on learned potentials and DFT's relaxations found. A mean or a change counts from the starting surface. RPBE, rev-vdW-DF2 and HSE06 are single points on the r²SCAN+rVV10 structures and lattice, and of those only rev-vdW-DF2 has dispersion. The cell keeps the untreated lattice, so a modified layer can be strained. Energies have no zero-point, thermal or spin–orbit terms, and none is a barrier. These values haven't been checked against measurements."], "members": [{"member": "0.6 per nm², or 1 for each (1×1) cell of the unreconstructed face", "note": "The added atoms lie on the surface, and break none of its back bonds.", "r²SCAN+rVV10": -3.26, "RPBE": -2.22, "rev-vdW-DF2": -2.84, "HSE06": -2.92}, {"member": "1.7 per nm², or 3 for each (1×1) cell of the unreconstructed face", "note": "The added atoms lie on the surface, and break none of its back bonds.", "r²SCAN+rVV10": -3.1, "RPBE": -2.11, "rev-vdW-DF2": -2.71, "HSE06": -2.78}, {"member": "3.4 per nm², or 6 for each (1×1) cell of the unreconstructed face", "note": "Back bonds broken in the cell, besides those of the atoms that were exchanged: 2. Added atoms that lie beneath a neighbour: 0. New bonds among the surface's own atoms: 2 In–O.", "r²SCAN+rVV10": -2.39, "RPBE": -1.36, "rev-vdW-DF2": -2.06, "HSE06": -2.01}, {"member": "5.1 per nm², or 9 for each (1×1) cell of the unreconstructed face", "note": "Back bonds broken in the cell, besides those of the atoms that were exchanged: 3. Added atoms that lie beneath a neighbour: 0. Atoms other than H, N, O, S and halogens that lie over 1.2 Å from the starting places that they best match: 1 In (up to 6.8 Å; 1 lifted by over 1.5 Å, and at most 3.3). New bonds among the surface's own atoms: 3 In–O.", "r²SCAN+rVV10": -1.96, "RPBE": -1.1, "rev-vdW-DF2": -1.71, "HSE06": -1.65}, {"member": "6.8 per nm², or 12 for each (1×1) cell of the unreconstructed face", "note": "Back bonds broken in the cell, besides those of the atoms that were exchanged: 4. Added atoms that lie beneath a neighbour: 7. Atoms other than H, N, O, S and halogens that lie over 1.2 Å from the starting places that they best match: 3 In (up to 5.7 Å; 3 lifted by over 1.5 Å, and at most 5.5). New bonds among the surface's own atoms: 1 In–O.", "r²SCAN+rVV10": -1.67, "RPBE": -1.05, "rev-vdW-DF2": -1.49, "HSE06": -1.48}], "agreement": {"margin": 0.03, "all methods": {"on_each_member's_sign": {"agree": 5, "disagree": 0}, "on_each_pair's_order": {"agree": 10, "disagree": 0}}, "RPBE against r²SCAN+rVV10": {"on_each_member's_sign": {"agree": 5, "disagree": 0}, "on_each_pair's_order": {"agree": 10, "disagree": 0}, "mean_difference": 0.908, "mean_absolute_difference_as_percent_of_the_mean_size": 36.7, "mean_absolute_difference_in_changes_between_members_as_percent_of_their_mean_size": 23.4}, "rev-vdW-DF2 against r²SCAN+rVV10": {"on_each_member's_sign": {"agree": 5, "disagree": 0}, "on_each_pair's_order": {"agree": 10, "disagree": 0}, "mean_difference": 0.314, "mean_absolute_difference_as_percent_of_the_mean_size": 12.7, "mean_absolute_difference_in_changes_between_members_as_percent_of_their_mean_size": 14.4}, "HSE06 against r²SCAN+rVV10": {"on_each_member's_sign": {"agree": 5, "disagree": 0}, "on_each_pair's_order": {"agree": 10, "disagree": 0}, "mean_difference": 0.308, "mean_absolute_difference_as_percent_of_the_mean_size": 12.4, "mean_absolute_difference_in_changes_between_members_as_percent_of_their_mean_size": 9.5}}}, {"quantity": "the rise of the vacuum level over the slab's inside, in eV", "methods_and_checks": [{"for": ["0.6 per nm², or 1 for each (1×1) cell of the unreconstructed face", "1.7 per nm², or 3 for each (1×1) cell of the unreconstructed face"], "about": "r²SCAN+rVV10, on the lowest structures that a search on learned potentials and DFT's relaxations found. A mean or a change counts from the starting surface. RPBE, rev-vdW-DF2 and HSE06 are single points on the r²SCAN+rVV10 structures and lattice, and of those only rev-vdW-DF2 has dispersion. The cell keeps the untreated lattice, so a modified layer can be strained. Energies have no zero-point, thermal or spin–orbit terms, and none is a barrier. These values haven't been checked against measurements."}, {"for": ["3.4 per nm², or 6 for each (1×1) cell of the unreconstructed face", "5.1 per nm², or 9 for each (1×1) cell of the unreconstructed face", "6.8 per nm², or 12 for each (1×1) cell of the unreconstructed face"], "about": "r²SCAN+rVV10, on the lowest structures that a search on learned potentials and DFT's relaxations found. A mean or a change counts from the starting surface. RPBE, rev-vdW-DF2 and HSE06 are single points on the r²SCAN+rVV10 structures and lattice, and of those only rev-vdW-DF2 has dispersion. The cell keeps the untreated lattice, so a modified layer can be strained. Energies have no zero-point, thermal or spin–orbit terms, and none is a barrier. These values haven't been checked against measurements. A rebuilt layer's shift of levels depends on the structure that its search ended in, which all the methods share. In 76 such layers a second search moved it by a mean 22% (0.24 eV) in r²SCAN+rVV10, and by up to 2 eV, with a change of sign. It moved 78 plain overlayers' shifts by a mean 4%, and seven of those by 0.05 to 0.5 eV."}], "members": [{"member": "0.6 per nm², or 1 for each (1×1) cell of the unreconstructed face", "r²SCAN+rVV10": 0.23, "RPBE": 0.24, "rev-vdW-DF2": 0.21, "HSE06": 0.26}, {"member": "1.7 per nm², or 3 for each (1×1) cell of the unreconstructed face", "r²SCAN+rVV10": 0.62, "RPBE": 0.64, "rev-vdW-DF2": 0.56, "HSE06": 0.68}, {"member": "3.4 per nm², or 6 for each (1×1) cell of the unreconstructed face", "r²SCAN+rVV10": 0.73, "RPBE": 0.76, "rev-vdW-DF2": 0.65, "HSE06": 0.8}, {"member": "5.1 per nm², or 9 for each (1×1) cell of the unreconstructed face", "r²SCAN+rVV10": 1.72, "RPBE": 1.72, "rev-vdW-DF2": 1.56, "HSE06": 1.83}, {"member": "6.8 per nm², or 12 for each (1×1) cell of the unreconstructed face", "r²SCAN+rVV10": 1.4, "RPBE": 1.41, "rev-vdW-DF2": 1.25, "HSE06": 1.5}], "agreement": {"margin": 0.03, "all methods": {"on_each_member's_sign": {"agree": 5, "disagree": 0}, "on_each_pair's_order": {"agree": 10, "disagree": 0}}, "RPBE against r²SCAN+rVV10": {"on_each_member's_sign": {"agree": 5, "disagree": 0}, "on_each_pair's_order": {"agree": 10, "disagree": 0}, "mean_difference": 0.014, "mean_absolute_difference_as_percent_of_the_mean_size": 1.5, "mean_absolute_difference_in_changes_between_members_as_percent_of_their_mean_size": 1.9}, "rev-vdW-DF2 against r²SCAN+rVV10": {"on_each_member's_sign": {"agree": 5, "disagree": 0}, "on_each_pair's_order": {"agree": 10, "disagree": 0}, "mean_difference": -0.094, "mean_absolute_difference_as_percent_of_the_mean_size": 10.0, "mean_absolute_difference_in_changes_between_members_as_percent_of_their_mean_size": 9.8}, "HSE06 against r²SCAN+rVV10": {"on_each_member's_sign": {"agree": 5, "disagree": 0}, "on_each_pair's_order": {"agree": 10, "disagree": 0}, "mean_difference": 0.074, "mean_absolute_difference_as_percent_of_the_mean_size": 7.9, "mean_absolute_difference_in_changes_between_members_as_percent_of_their_mean_size": 5.3}}}, {"quantity": "the mean energy of O(surface) + 2 HCl(g) → 2 Cl(surface) + H₂O(g), with the RPA, in eV", "methods_and_checks": ["r²SCAN+rVV10, as for the other mean energy. The RPA is exact exchange and the random-phase approximation's correlation on PBEsol's orbitals, in the DFT code, as single points without spin on the r²SCAN+rVV10 structures, and rSE adds renormalised single excitations. The slabs have one shifted k-point, or 2×2 where that needed a large correction, and 10 Å or more of vacuum, and the response a cutoff of 200 eV, with the DFT code's own corrections for the mesh and that cutoff. A 2×2 mesh moved three such energies by at most 2%, and six with large corrections by 1 to 22% (about 0.02 eV at most). 400 eV moved three on Si(100) by about 1%. These values haven't been checked against measurements."], "members": [{"member": "0.6 per nm², or 1 for each (1×1) cell of the unreconstructed face", "r²SCAN+rVV10": -3.26, "RPA": -2.91, "RPA+rSE": -2.83}, {"member": "1.7 per nm², or 3 for each (1×1) cell of the unreconstructed face", "r²SCAN+rVV10": -3.1, "RPA": -2.77, "RPA+rSE": -2.7}, {"member": "3.4 per nm², or 6 for each (1×1) cell of the unreconstructed face", "r²SCAN+rVV10": -2.39, "RPA": -2.05, "RPA+rSE": -2.06}, {"member": "5.1 per nm², or 9 for each (1×1) cell of the unreconstructed face", "r²SCAN+rVV10": -1.96, "RPA": -1.67, "RPA+rSE": -1.66}, {"member": "6.8 per nm², or 12 for each (1×1) cell of the unreconstructed face", "r²SCAN+rVV10": -1.67, "RPA": -1.43, "RPA+rSE": -1.37}], "agreement": {"margin": 0.03, "all methods": {"on_each_member's_sign": {"agree": 5, "disagree": 0}, "on_each_pair's_order": {"agree": 10, "disagree": 0}}, "RPA against r²SCAN+rVV10": {"on_each_member's_sign": {"agree": 5, "disagree": 0}, "on_each_pair's_order": {"agree": 10, "disagree": 0}, "mean_difference": 0.31, "mean_absolute_difference_as_percent_of_the_mean_size": 12.5, "mean_absolute_difference_in_changes_between_members_as_percent_of_their_mean_size": 6.2}, "RPA+rSE against r²SCAN+rVV10": {"on_each_member's_sign": {"agree": 5, "disagree": 0}, "on_each_pair's_order": {"agree": 10, "disagree": 0}, "mean_difference": 0.352, "mean_absolute_difference_as_percent_of_the_mean_size": 14.2, "mean_absolute_difference_in_changes_between_members_as_percent_of_their_mean_size": 8.3}}}, {"quantity": "the energy to take off InCl₃(g), in eV", "methods_and_checks": ["r²SCAN+rVV10. Each value is one local removal from the lowest structure that a search found, with ligands from within 5 Å. What stays behind was only relaxed, so a value is an upper bound, and can jump by several eV between members with the atom that was within reach and how well its hole heals. All the methods share those structures, so their agreement doesn't make such a jump a trend in etching. None has been checked against a measurement. RPBE, rev-vdW-DF2 and HSE06 are single points on the r²SCAN+rVV10 structures and lattice, and of those only rev-vdW-DF2 has dispersion. The cell keeps the untreated lattice, so a modified layer can be strained. Energies have no zero-point, thermal or spin–orbit terms, and none is a barrier."], "members": [{"member": "1.7 per nm², or 3 for each (1×1) cell of the unreconstructed face", "note": "Bonds cut: 3 In–O and 6 In–Cl. It had 3 of its 3 ligands already.", "r²SCAN+rVV10": 6.32, "RPBE": 3.1, "rev-vdW-DF2": 5.25, "HSE06": 4.73}, {"member": "3.4 per nm², or 6 for each (1×1) cell of the unreconstructed face", "note": "Bonds cut: 3 In–O and 5 In–Cl. It had 3 of its 3 ligands already.", "r²SCAN+rVV10": 4.97, "RPBE": 1.67, "rev-vdW-DF2": 4.03, "HSE06": 3.19}, {"member": "5.1 per nm², or 9 for each (1×1) cell of the unreconstructed face", "note": "Bonds cut: 1 In–O. It had 3 of its 3 ligands already.", "r²SCAN+rVV10": 1.08, "RPBE": -0.17, "rev-vdW-DF2": 0.89, "HSE06": 0.33}, {"member": "6.8 per nm², or 12 for each (1×1) cell of the unreconstructed face", "note": "Bonds cut: 3 In–Cl. It had 3 of its 3 ligands already.", "r²SCAN+rVV10": 1.57, "RPBE": 0.25, "rev-vdW-DF2": 1.28, "HSE06": 0.77}], "agreement": {"margin": 0.03, "all methods": {"on_each_member's_sign": {"agree": 3, "disagree": 1}, "on_each_pair's_order": {"agree": 6, "disagree": 0}}, "RPBE against r²SCAN+rVV10": {"on_each_member's_sign": {"agree": 3, "disagree": 1}, "on_each_pair's_order": {"agree": 6, "disagree": 0}, "mean_difference": -2.27, "mean_absolute_difference_as_percent_of_the_mean_size": 65.2, "mean_absolute_difference_in_changes_between_members_as_percent_of_their_mean_size": 42.1}, "rev-vdW-DF2 against r²SCAN+rVV10": {"on_each_member's_sign": {"agree": 4, "disagree": 0}, "on_each_pair's_order": {"agree": 6, "disagree": 0}, "mean_difference": -0.622, "mean_absolute_difference_as_percent_of_the_mean_size": 17.9, "mean_absolute_difference_in_changes_between_members_as_percent_of_their_mean_size": 17.2}, "HSE06 against r²SCAN+rVV10": {"on_each_member's_sign": {"agree": 4, "disagree": 0}, "on_each_pair's_order": {"agree": 6, "disagree": 0}, "mean_difference": -1.23, "mean_absolute_difference_as_percent_of_the_mean_size": 35.3, "mean_absolute_difference_in_changes_between_members_as_percent_of_their_mean_size": 20.3}}}]}